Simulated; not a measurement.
{"property": "how strain changes a point defect's energies", "host": "wurtzite GaN", "formula": "GaN", "defect": "B on a site of Ga paired with a vacancy of Ga", "symbol": "B_Ga–v_Ga", "method": "Plane-wave PAW DFT, in a supercell of 300 sites with one k-point at Γ, Gaussian smearing of 0.01 eV and no symmetry, at 0 K and without vibrations, dispersion or spin–orbit coupling. Each charge starts from its own lowest site, structure and spin, which a search of many sites, rebonded shapes and random moves had found in r²SCAN and HSE06, without strain and with an older build. HSE06 relaxed the atoms to 0.005 eV/Å without strain, and to 0.01 at each strain of the series. DD-r²SCAN and r²SCAN each moved the atoms again, without strain. Each method has its own lattice and elastic constants, and its cutoff's middle is 510 eV in HSE06, 570 eV in DD-r²SCAN and 570 eV in r²SCAN. DD-r²SCAN is a dielectric-dependent global hybrid on r²SCAN, whose 18.4% of exact exchange is the inverse of r²SCAN's optical permittivity. G₀W₀ gives only the slope of the host's gap, on r²SCAN's orbitals and lattice and among 6×6×2 k-points, and warned that its gap or screening isn't converged. Each relaxed cell was searched for lower electronic states, with an open shell's net spin held. A strained one starts from the unstrained structure and magnetic order, so another form may come lower under strain. Dipoles come from the stress less the perfect supercell's, averaged over the defect's own symmetry. Charged formation energies have Kumagai and Oba's correction, with r²SCAN's static permittivity and its slope in the strain. Their dipoles take the band edge's own slope, in place of the program's estimated offset.", "known_error": "Against measurements, and as a share of their mean size, HSE06 missed the volumes of 12 dopants in Si, Ge, GaAs and diamond by 20% on average, the pressure shifts of 16 levels in Si, Ge, GaAs and InP by 19%, and the traceless dipoles of 6 defects in Si and diamond by 26%, with every clear sign right. Most of those levels' shifts are largely the band's own. No other host was checked, and so no oxide or nitride.", "definitions": "Strain and stress are positive in tension. The conventional cell's a lies along x and its b in the plane of x and y, and tensors are listed as xx, yy, zz, yz, xz and xy. The elastic dipole is minus the formation energy's slope in the strain, with the atoms' chemical potentials fixed. The relaxation volume is that energy's slope in the pressure, where 1 Å³ is 6.24 meV/GPa. It's the crystal's change of volume at a fixed number of sites. An atom's listed neighbours are only its nearest, and may leave out bonds that are over about a tenth longer. So these volumes and the series leave out the new site that a vacancy's atom may take elsewhere, which its formation volume and enthalpy would include. A charged defect's values depend on where its electrons go, and have the Fermi level tied to the valence band's top unless they name the conduction band. Where a strain splits either edge, dipoles and slopes take its mean, while the series takes the highest valence state and the lowest conduction one. Under biaxial strain the crystal is a film on the named plane with a free face, and under uniaxial stress a bar along the named direction with free sides, both by linear elasticity. Slopes are for the printed orientation under each equivalent plane or direction. The series takes at each sign the one that lowers the energy most, as if the defect could turn. Each charge is oriented and turned by itself, so the difference of two charges' printed slopes needn't be a level's. The values hold only for the printed form and its copies under the host's symmetry. Any form on an unlike site or along an unlike bond (basal instead of along c, or the reverse) wasn't strained, though it can lie close in energy and have slopes of the other sign.", "notes": ["At the charge 0: Another spin lay close in the search, so the spin is uncertain.", "By the search it can also take the charge -3, +1 and +2, at which it wasn't strained.", "At a volume change of -1.5% in HSE06, the charge 0 may have changed its form, as its spin moved.", "At a biaxial strain of -2% in HSE06, the charge 0 may have changed its form, as an atom moved 0.18 Å and its spin moved.", "At a biaxial strain of -1% in HSE06, the charge 0 may have changed its form, as its spin moved.", "At a uniaxial strain of -1% in HSE06, the charge 0 may have changed its form, as its spin moved."], "host_crystal": {"space_group": "P6_3mc", "a_b_c_Å": {"HSE06": [3.185, 3.185, 5.178], "DD-r²SCAN": [3.171, 3.171, 5.157], "r²SCAN": [3.184, 3.184, 5.184]}, "volume_per_atom_Å3": {"HSE06": 11.37, "DD-r²SCAN": 11.23, "r²SCAN": 11.38}, "bulk_modulus_GPa": {"HSE06": 199, "DD-r²SCAN": 209, "r²SCAN": 196}, "elastic_constants_in_HSE06_GPa": {"C11": 368, "C12": 134, "C13": 96, "C33": 402, "C44": 101, "C66": 117}, "band_gap_eV": {"HSE06": 3.22, "DD-r²SCAN": 3.81, "r²SCAN": 2.37}, "gap_under_pressure_meV_per_GPa": {"HSE06": 38.6, "DD-r²SCAN": 37.6, "r²SCAN": 35.7, "G₀W₀": 46.2}, "dipole_to_add_per_unit_charge_for_the_conduction_band_in_HSE06_eV": [5.9, 5.9, 11.2, 0.0, 0.0, 0.0]}, "states": [{"charge": 0, "net_spin_μB": 3, "structure_in_HSE06": {"point_group_within_0.04_Å": "1", "in_words": "One B has 4 N at 1.60 to 1.65 Å, and lies on a site of Ga, which in the perfect crystal has 4 neighbours at a mean 1.95 Å. A site of Ga, which in the perfect crystal has 4 neighbours at a mean 1.95 Å, is empty, with 3 N at 2.02 to 2.18 Å and 1 N at 2.36 Å from its middle. The host's other largest moves are N by 0.51 Å. The largest moments, in μB, are 0.72 on N, 0.68 on N, 0.68 on N and 0.31 on N.", "nearest_atoms_Å": ["B -0.81 -1.42 0.01", "N -1.00 0.04 -0.61", "N -0.79 -1.37 1.66", "N 0.56 -2.15 -0.56", "N -2.17 -2.17 -0.56", "N 0.82 1.42 2.01", "N 2.57 0.41 -0.70", "N 0.83 3.48 -0.71"]}, "Bader_charges_and_volumes_in_HSE06": "B +2.19 e and 2.0 Å³; the perfect host's Ga +1.69 e and 9.1 Å³; the perfect host's N -1.69 e and 13.7 Å³", "elastic_dipole_eV": {"HSE06": [-12.3, -10.0, -14.1, 0.4, 0.4, 3.1], "DD-r²SCAN": [-12.4, -10.0, -13.9, 0.4, 0.3, 3.0], "r²SCAN": [-12.7, -11.0, -14.4, 0.4, 0.5, 3.2]}, "relaxation_volume_Å3": {"HSE06": -9.8, "DD-r²SCAN": -9.3, "r²SCAN": -10.4}, "slopes_of_the_formation_energy": {"meV_per_%_of_biaxial_strain": {"(0 0 1)": {"HSE06": 156, "DD-r²SCAN": 157, "r²SCAN": 170}}, "meV_per_%_of_strain_under_uniaxial_stress": {"[1 0 0]": {"HSE06": 68, "DD-r²SCAN": 69, "r²SCAN": 69}, "[1 1 0]": {"HSE06": 11, "DD-r²SCAN": 10, "r²SCAN": 15}, "[0 1 0]": {"HSE06": 81, "DD-r²SCAN": 80, "r²SCAN": 88}}}}, {"charge": -1, "net_spin_μB": 2, "structure_in_HSE06": {"point_group_within_0.04_Å": "1", "in_words": "One B has 4 N at 1.59 to 1.66 Å, and lies on a site of Ga, which in the perfect crystal has 4 neighbours at a mean 1.95 Å. A site of Ga, which in the perfect crystal has 4 neighbours at a mean 1.95 Å, is empty, with 3 N at 2.05 to 2.18 Å and 1 N at 2.37 Å from its middle. The host's other largest moves are N by 0.52 Å. The largest moments, in μB, are 0.74 on N and 0.73 on N.", "nearest_atoms_Å": ["B -0.81 -1.42 0.01", "N -1.01 0.04 -0.62", "N -0.79 -1.37 1.66", "N -2.17 -2.17 -0.56", "N 0.56 -2.15 -0.56", "N 0.82 1.40 2.04", "N 0.83 3.38 -0.70", "N 2.60 0.39 -0.72"]}, "Bader_charges_and_volumes_in_HSE06": "B +2.19 e and 2.0 Å³", "elastic_dipole_eV": {"HSE06": [-14.0, -11.3, -11.2, -0.5, 0.1, 3.0], "DD-r²SCAN": [-14.4, -11.8, -11.5, -0.5, 0.1, 3.0], "r²SCAN": [-14.9, -12.6, -11.8, -0.6, 0.1, 3.1]}, "relaxation_volume_Å3": {"HSE06": -9.8, "DD-r²SCAN": -9.6, "r²SCAN": -10.7}, "relaxation_volume_with_the_Fermi_level_at_the_conduction_band_Å3": {"HSE06": -16.0, "DD-r²SCAN": -15.7, "r²SCAN": -16.4}, "slopes_of_the_formation_energy": {"meV_per_%_of_biaxial_strain": {"(0 0 1)": {"HSE06": 199, "DD-r²SCAN": 206, "r²SCAN": 219}}, "meV_per_%_of_strain_under_uniaxial_stress": {"[1 0 0]": {"HSE06": 85, "DD-r²SCAN": 87, "r²SCAN": 89}, "[1 1 0]": {"HSE06": 25, "DD-r²SCAN": 26, "r²SCAN": 31}, "[0 1 0]": {"HSE06": 93, "DD-r²SCAN": 95, "r²SCAN": 101}}}}, {"charge": -2, "net_spin_μB": 1, "structure_in_HSE06": {"point_group_within_0.04_Å": "1", "in_words": "One B has 4 N at 1.59 to 1.66 Å, and lies on a site of Ga, which in the perfect crystal has 4 neighbours at a mean 1.95 Å. A site of Ga, which in the perfect crystal has 4 neighbours at a mean 1.95 Å, is empty, with 3 N at 2.09 to 2.13 Å and 1 N at 2.37 Å from its middle. The host's other largest moves are N by 0.52 Å. The largest moments, in μB, are 0.74 on N.", "nearest_atoms_Å": ["B -0.81 -1.42 0.00", "N -1.01 0.04 -0.62", "N 0.56 -2.15 -0.55", "N -0.80 -1.37 1.66", "N -2.17 -2.17 -0.56", "N 2.52 0.43 -0.70", "N 0.80 1.41 2.11", "N 0.81 3.43 -0.70"]}, "Bader_charges_and_volumes_in_HSE06": "B +2.19 e and 2.0 Å³", "elastic_dipole_eV": {"HSE06": [-14.0, -10.6, -9.5, 0.1, -0.4, 2.0], "DD-r²SCAN": [-14.6, -11.1, -9.8, 0.1, -0.4, 2.0], "r²SCAN": [-15.2, -11.7, -9.9, 0.1, -0.4, 1.9]}, "relaxation_volume_Å3": {"HSE06": -9.1, "DD-r²SCAN": -9.1, "r²SCAN": -10.0}, "relaxation_volume_with_the_Fermi_level_at_the_conduction_band_Å3": {"HSE06": -21.5, "DD-r²SCAN": -21.1, "r²SCAN": -21.4}, "slopes_of_the_formation_energy": {"meV_per_%_of_biaxial_strain": {"(0 0 1)": {"HSE06": 200, "DD-r²SCAN": 210, "r²SCAN": 223}}, "meV_per_%_of_strain_under_uniaxial_stress": {"[1 0 0]": {"HSE06": 90, "DD-r²SCAN": 93, "r²SCAN": 99}, "[1 1 0]": {"HSE06": 34, "DD-r²SCAN": 36, "r²SCAN": 42}, "[0 1 0]": {"HSE06": 80, "DD-r²SCAN": 82, "r²SCAN": 85}}}}], "levels": [{"transition": "(0/-1)", "above_the_valence_band_eV": {"HSE06": 1.42, "DD-r²SCAN": 1.69, "r²SCAN": 0.99}, "growth_of_its_distance_from_the_valence_band_meV_per_GPa": {"HSE06": 0, "DD-r²SCAN": -2, "r²SCAN": -2}, "growth_of_its_distance_from_the_conduction_band_meV_per_GPa": {"HSE06": 39, "DD-r²SCAN": 40, "r²SCAN": 37}}, {"transition": "(-1/-2)", "above_the_valence_band_eV": {"HSE06": 1.88, "DD-r²SCAN": 2.18, "r²SCAN": 1.42}, "growth_of_its_distance_from_the_valence_band_meV_per_GPa": {"HSE06": 4, "DD-r²SCAN": 4, "r²SCAN": 4}, "growth_of_its_distance_from_the_conduction_band_meV_per_GPa": {"HSE06": 35, "DD-r²SCAN": 34, "r²SCAN": 32}}], "agreement_of_the_methods": "Each of the defect's volumes and slopes has 3 methods. Of the 20 that aren't close to zero, they agree on every sign, and their range is a median 9% of the largest size.", "series_in_HSE06": {"hydrostatic_pressure": {"volume_change_%": [-1.5, 0.0, 1.5], "pressure_GPa": [3.09, 0.0, -2.88], "band_gap_eV": [3.341, 3.225, 3.11], "charge_0": {"change_in_formation_energy_meV": [-203, 0, 169], "mean_distance_from_B_to_its_4_nearest_N_Å": [1.631, 1.639, 1.647], "mean_distance_from_an_empty_site_of_Ga_to_its_neighbours_Å": [2.135, 2.174, 2.207]}, "charge_-1": {"change_in_formation_energy_meV": [-196, 0, 170], "mean_distance_from_B_to_its_4_nearest_N_Å": [1.63, 1.638, 1.647], "mean_distance_from_an_empty_site_of_Ga_to_its_neighbours_Å": [2.138, 2.17, 2.202]}, "charge_-2": {"change_in_formation_energy_meV": [-184, 0, 160], "mean_distance_from_B_to_its_4_nearest_N_Å": [1.631, 1.639, 1.647], "mean_distance_from_an_empty_site_of_Ga_to_its_neighbours_Å": [2.144, 2.176, 2.207]}, "(0/-1)_above_the_valence_band_eV": [1.427, 1.419, 1.421], "(-1/-2)_above_the_valence_band_eV": [1.894, 1.883, 1.872]}, "biaxial_strain_on_(0 0 1)": {"strain_%": [-2.0, -1.0, 0.0, 1.0, 2.0], "stress_GPa": [-9.77, -4.71, 0.0, 4.37, 8.4], "volume_change_per_unit_strain": 1.52, "band_gap_eV": [3.321, 3.282, 3.225, 3.094, 2.944], "rise_of_the_valence_top_beyond_its_mean_slope_meV": [15, 4, 0, 62, 137], "charge_0": {"change_in_formation_energy_meV": [-422, -190, 0, 136, 234], "mean_distance_from_B_to_its_4_nearest_N_Å": [1.624, 1.631, 1.639, 1.646, 1.654], "mean_distance_from_an_empty_site_of_Ga_to_its_neighbours_Å": [2.104, 2.138, 2.174, 2.209, 2.244]}, "charge_-1": {"change_in_formation_energy_meV": [-510, -227, 0, 116, 176], "mean_distance_from_B_to_its_4_nearest_N_Å": [1.623, 1.631, 1.638, 1.646, 1.654], "mean_distance_from_an_empty_site_of_Ga_to_its_neighbours_Å": [2.096, 2.133, 2.17, 2.207, 2.243]}, "charge_-2": {"change_in_formation_energy_meV": [-523, -230, 0, 56, 43], "mean_distance_from_B_to_its_4_nearest_N_Å": [1.624, 1.631, 1.639, 1.646, 1.654], "mean_distance_from_an_empty_site_of_Ga_to_its_neighbours_Å": [2.102, 2.139, 2.176, 2.213, 2.252]}, "(0/-1)_above_the_valence_band_eV": [1.332, 1.382, 1.419, 1.399, 1.361], "(-1/-2)_above_the_valence_band_eV": [1.87, 1.879, 1.883, 1.823, 1.75]}, "uniaxial_stress_along_[1 0 0]_unless_another_is_named": {"strain_%": [-1.0, 0.0, 1.0], "stress_GPa": [-3.15, 0.0, 3.02], "volume_change_per_unit_strain": 0.52, "band_gap_eV": [3.206, 3.225, 3.166], "rise_of_the_valence_top_beyond_its_mean_slope_meV": [39, 0, 36], "charge_0": {"direction": ["[0 1 0]", null, "[1 1 0]"], "change_in_formation_energy_meV": [-98, 0, 6], "mean_distance_from_B_to_its_4_nearest_N_Å": [1.636, 1.639, 1.64], "mean_distance_from_an_empty_site_of_Ga_to_its_neighbours_Å": [2.161, 2.174, 2.186]}, "charge_-1": {"direction": ["[0 1 0]", null, "[1 1 0]"], "change_in_formation_energy_meV": [-140, 0, -16], "mean_distance_from_B_to_its_4_nearest_N_Å": [1.635, 1.638, 1.64], "mean_distance_from_an_empty_site_of_Ga_to_its_neighbours_Å": [2.159, 2.17, 2.183]}, "charge_-2": {"direction": ["[1 0 0]", null, "[1 1 0]"], "change_in_formation_energy_meV": [-175, 0, -43], "mean_distance_from_B_to_its_4_nearest_N_Å": [1.636, 1.639, 1.64], "mean_distance_from_an_empty_site_of_Ga_to_its_neighbours_Å": [2.163, 2.176, 2.192]}, "(0/-1)_above_the_valence_band_eV": [1.378, 1.419, 1.398], "(-1/-2)_above_the_valence_band_eV": [1.848, 1.883, 1.856]}}, "run_times": ["HSE06 relaxation and search for lower states of the perfect supercell, in the DFT code (300 atoms): 44 s on one H100.", "HSE06 relaxation and search for lower states, in the DFT code, 3 runs (299 atoms): 55 to 94 s each on one H100.", "HSE06 relaxations and searches for lower states under strain of the perfect supercell, in the DFT code, 5 runs (300 atoms): 83 to 145 s each on one H200.", "HSE06 relaxations and searches for lower states under strain, in the DFT code, 3 runs (299 atoms): 346 to 435 s each on one H100.", "DD-r²SCAN relaxation and search for lower states of the perfect supercell, in the DFT code (300 atoms): 58 s on one H200.", "DD-r²SCAN relaxation and search for lower states, in the DFT code, 3 runs (299 atoms): 61 to 116 s each on one H100.", "r²SCAN relaxation and search for lower states of the perfect supercell, in the DFT code (300 atoms): 103 s on 32 vCPUs (AMD EPYC).", "r²SCAN relaxation and search for lower states, in the DFT code, 3 runs (299 atoms): 226 to 558 s each on 32 vCPUs (Intel Xeon)."]}